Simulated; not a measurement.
{"series": "Selective deposition: each precursor on a layer of CF₃C₂H₄SH [3,3,3-trifluoropropanethiol] on bare TiN(100)", "what_changes": "the precursor", "about": "These values are gathered from the members' own records, and the series may have further members that aren't given here. A pair of members is compared in the methods that have both. The methods disagree on it if two put it in opposite orders, each by more than any stated margin, and it's otherwise too close to tell if one is within that margin. Signs are counted likewise. A percentage is null where the mean size is within the margin. Agreement between methods doesn't show that they're right.", "quantities": [{"quantity": "the whole precursor's adsorption energy on the full layer, in eV", "methods_and_checks": ["Plane-wave PAW DFT on slabs in the DFT code. Learned potentials proposed the structures, r²SCAN+rVV10 converged them, and any other method is a single point on those. Energies have no zero-point terms. Each member has the fastest of its searched reactions, by transition-state theory at 250 °C and 10 Pa, so the sort can change along the series. A product can fall back until its by-product leaves, or until a further step uses it up, which is assumed to take a second. An H atom that splits off an arriving molecule on a metal is assumed not to return. The layer is one packing in a small periodic cell, on an ideal slab, and a missing molecule repeats in every cell. A real layer has a range of gaps, and boundaries and dirt, and can spread aside to make room. A co-reactant can also change it, as by hydrolysing a silane's remaining ligands. So these numbers don't say whether a real film grows. No barrier in a layer has been checked against a measurement. Forty cases on layers were searched again, from another seed and with twice the effort. In r²SCAN+rVV10, 76 bound states moved by 0.06 eV on average (5% of the binding), and three were lower by 0.2 to 0.9 eV. 126 reactions' tops moved by 0.15 eV (13% of their mean distance from the gas's level): 12 were lower by 0.2 to 1.3 eV, and 14 higher by 0.2 to 1.0. So the fastest rate at 250 °C moved over a hundredfold on 17 of 75 faces. Both searches share their potentials and their rules for sites, and can miss the same path. These are calculated steps on ideal slabs, and no forecast of whether or where a film grows, even where the methods agree. A rule that we built on such steps called 22 of 50 published cases of selective deposition rightly (44%), where always saying “no selectivity” gets 25."], "members": [{"member": "MoCl₅ [molybdenum pentachloride]", "r²SCAN+rVV10": -0.35, "rev-vdW-DF2": -0.29, "optB88-vdW": -0.46}, {"member": "MoO₂Cl₂ [dichlorodioxomolybdenum]", "r²SCAN+rVV10": -0.31, "rev-vdW-DF2": -0.2, "optB88-vdW": -0.35}]}, {"quantity": "the energy of the fastest reaction's top on the full layer, from the reactants, in eV"}, {"quantity": "the whole precursor's adsorption energy on the layer with one molecule missing, in eV", "methods_and_checks": ["Plane-wave PAW DFT on slabs in the DFT code. Learned potentials proposed the structures, r²SCAN+rVV10 converged them, and any other method is a single point on those. Energies have no zero-point terms. Each member has the fastest of its searched reactions, by transition-state theory at 250 °C and 10 Pa, so the sort can change along the series. A product can fall back until its by-product leaves, or until a further step uses it up, which is assumed to take a second. An H atom that splits off an arriving molecule on a metal is assumed not to return. The layer is one packing in a small periodic cell, on an ideal slab, and a missing molecule repeats in every cell. A real layer has a range of gaps, and boundaries and dirt, and can spread aside to make room. A co-reactant can also change it, as by hydrolysing a silane's remaining ligands. So these numbers don't say whether a real film grows. No barrier in a layer has been checked against a measurement. Forty cases on layers were searched again, from another seed and with twice the effort. In r²SCAN+rVV10, 76 bound states moved by 0.06 eV on average (5% of the binding), and three were lower by 0.2 to 0.9 eV. 126 reactions' tops moved by 0.15 eV (13% of their mean distance from the gas's level): 12 were lower by 0.2 to 1.3 eV, and 14 higher by 0.2 to 1.0. So the fastest rate at 250 °C moved over a hundredfold on 17 of 75 faces. Both searches share their potentials and their rules for sites, and can miss the same path. These are calculated steps on ideal slabs, and no forecast of whether or where a film grows, even where the methods agree. A rule that we built on such steps called 22 of 50 published cases of selective deposition rightly (44%), where always saying “no selectivity” gets 25."], "members": [{"member": "MoCl₅ [molybdenum pentachloride]", "r²SCAN+rVV10": -0.59, "rev-vdW-DF2": -0.41, "optB88-vdW": -0.63}]}, {"quantity": "the energy of the fastest reaction's top on the layer with one molecule missing, from the reactants, in eV"}]}